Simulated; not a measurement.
{"formula": "Li5NAt2", "space_group": "Immm", "property": "elastic stiffness", "method": {"name": "r²SCAN, from the stresses under strains of about 1% with the atoms relaxed, at 0 K", "program": "dft", "known_error": "In our tests of r²SCAN on semiconductors and insulators without moments, the bulk modulus was typically 6% from the measured one (167 crystals), and the shear modulus 4%, mostly too high (57)."}, "notes": ["The constants are the independent ones, in Voigt's notation, with x along a and y in the plane of a and b.", "The first three moduli are a polycrystal's, as Hill's means of Reuss's and Voigt's bounds, and they give the sound speeds and the Debye temperature. The hydrostatic bulk modulus is a single crystal's, in the limit of zero pressure. The minimum conductivity is Cahill's estimate of what vibrations alone would carry in the same solid fully disordered, at high temperature, and isn't the crystal's.", "An elastically stable crystal can still have unstable vibrations.", "The values leave out spin–orbit coupling.", "The remaining notes are on the crystal's structure and ground state.", "Rough estimates, from structures that learned potentials relaxed, put some other structures of this formula higher, and DFT didn't calculate them.", "Nearly all the compounds of At from which the hull is built are copies of like elements' compounds, so a missing competing phase is likelier than usual.", "Spin–orbit coupling, left out unless a result names it, is strong in At. In our r²SCAN tests it raised four astatides' formation energies by 0.2 eV per At atom, lowered KAtF₄'s by as much, and narrowed the astatides' gaps by up to 0.9 eV.", "The gap in r²SCAN is typically 20 to 30% too narrow, by our tests."], "structure": {"cell": {"a": 4.15, "b": 6.633, "c": 12.688}, "sites": [["Li", "2a", 0, 0, 0], ["Li", "8l", 0, 0.3013, 0.3911], ["N", "2b", 0, 0.5, 0.5], ["At", "4j", 0.5, 0, 0.3306]], "relaxed_in": "r²SCAN", "starting_structure": "a guess, made by putting other elements into another crystal's structure, with its cell estimated from like compounds, by learned potentials and a fit to DFT's volumes"}, "values": {"bulk_modulus_GPa": 22.7, "shear_modulus_GPa": 12.5, "young_modulus_GPa": 31.7, "poisson_ratio": 0.27, "elastically_stable": true, "elastic_constants_GPa": {"C11": 58.4, "C12": 16.0, "C13": 7.0, "C22": 37.0, "C23": 14.0, "C33": 37.7, "C44": 9.9, "C55": 6.4, "C66": 20.9}, "density_g_per_cm3": 4.46, "hydrostatic_bulk_modulus_GPa": 22.3, "bulk_modulus_bounds_GPa": [22.3, 23.0], "shear_modulus_bounds_GPa": [11.2, 13.8], "universal_anisotropy_index": 1.2, "bulk_over_shear_modulus": 1.81, "young_moduli_along_x_y_z_GPa": [51.5, 28.7, 32.4], "linear_compressibilities_along_x_y_z_per_TPa": [10.7, 15.3, 18.9], "longitudinal_sound_speed_km_per_s": 2.97, "transverse_sound_speed_km_per_s": 1.68, "mean_sound_speed_km_per_s": 1.86, "debye_temperature_K": 199, "minimum_lattice_thermal_conductivity_W_per_m_K": 0.45}, "ground_state": {"method": "r²SCAN", "program": "dft", "energy_above_hull_meV_per_atom": 0, "magnetic_order": "none"}, "run_times": {"this_property": ["r²SCAN relaxation in a fixed cell for the elastic constants, 6 runs (8 atoms, 120 k-points, 4 steps): 7 to 13 s each on 16 vCPUs (AMD EPYC), summing to 55 s.", "r²SCAN relaxation in a fixed cell for the elastic constants (8 atoms, 120 k-points, 1 step): 5 s on 4 vCPUs (AMD EPYC).", "Together these used 15 vCPU-minutes."]}}